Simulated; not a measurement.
{"series": "Adsorption of CO on AlN(0001)", "what_changes": "how the surface is ended", "about": "These values are gathered from the members' own records, and the series may have further members that aren't given here. A pair of members is compared in the methods that have both. The methods disagree on it if two put it in opposite orders, each by more than any stated margin, and it's otherwise too close to tell if one is within that margin. Signs are counted likewise. A percentage is null where the mean size is within the margin. Agreement between methods doesn't show that they're right.", "quantities": [{"quantity": "adsorption energy, in eV", "methods_and_checks": ["Plane-wave PAW DFT, with one adsorbate in a periodic slab's cell. A learned potential proposed the poses, r²SCAN+rVV10 relaxed the best, and the other functionals took its lowest structure, which they relaxed again on metals and left as it was elsewhere, so another form may be lower in them. Each value is for the lowest structure found in which the adsorbate stays whole, counted from the clean slab and the free adsorbate, and is negative for binding. A member that reacted in every start, or in effect in its lowest structure, is missing. Reactions weren't searched for and no barrier was calculated, so a member with no remark on a lower product may be only metastable too. Members can also differ in their cell, as each one's coverage shows, and unlike surfaces in their slab's thickness and in how fully they're ended."], "members": [{"member": "AlN(0001), with three F for every four top Al atoms", "note": "1.0 per nm²; C bonded to the surface's Al at 2.12 Å, with 3 Al–F bonds of the slab opened; its class is unchecked against measurements", "r²SCAN+rVV10": -1.16, "rev-vdW-DF2": -0.96, "RPBE-D3": -0.98, "HSE06-D3": -1.12, "ωB97M-V": -0.95}, {"member": "AlN(0001), with NH₂ on three in four of the top Al atoms and NH₃ on the rest", "note": "1.0 per nm²; no bond to the surface; its class is unchecked against measurements", "r²SCAN+rVV10": -0.14, "rev-vdW-DF2": -0.12, "RPBE-D3": -0.15, "HSE06-D3": -0.15, "ωB97M-V": -0.14}, {"member": "AlN(0001), with OH on three in four of the top Al atoms and H₂O on the rest", "note": "1.0 per nm²; no bond to the surface; counted from a metastable form of the clean slab; its class is unchecked against measurements", "r²SCAN+rVV10": -0.17, "rev-vdW-DF2": -0.15, "RPBE-D3": -0.14, "HSE06-D3": -0.18, "ωB97M-V": -0.15}], "agreement": {"margin": 0.05, "all methods": {"on_each_member's_sign": {"agree": 3, "disagree": 0}, "on_each_pair's_order": {"agree": 2, "disagree": 0, "too_close_to_tell": 1}}, "rev-vdW-DF2 against r²SCAN+rVV10": {"on_each_member's_sign": {"agree": 3, "disagree": 0}, "on_each_pair's_order": {"agree": 2, "disagree": 0, "too_close_to_tell": 1}, "mean_difference": 0.08, "mean_absolute_difference_as_percent_of_the_mean_size": 16.3, "mean_absolute_difference_in_changes_between_members_as_percent_of_their_mean_size": 17.6}, "RPBE-D3 against r²SCAN+rVV10": {"on_each_member's_sign": {"agree": 3, "disagree": 0}, "on_each_pair's_order": {"agree": 2, "disagree": 0, "too_close_to_tell": 1}, "mean_difference": 0.0667, "mean_absolute_difference_as_percent_of_the_mean_size": 15.0, "mean_absolute_difference_in_changes_between_members_as_percent_of_their_mean_size": 18.6}, "HSE06-D3 against r²SCAN+rVV10": {"on_each_member's_sign": {"agree": 3, "disagree": 0}, "on_each_pair's_order": {"agree": 2, "disagree": 0, "too_close_to_tell": 1}, "mean_difference": 0.00667, "mean_absolute_difference_as_percent_of_the_mean_size": 4.1, "mean_absolute_difference_in_changes_between_members_as_percent_of_their_mean_size": 4.9}, "ωB97M-V against r²SCAN+rVV10": {"on_each_member's_sign": {"agree": 3, "disagree": 0}, "on_each_pair's_order": {"agree": 2, "disagree": 0, "too_close_to_tell": 1}, "mean_difference": 0.0767, "mean_absolute_difference_as_percent_of_the_mean_size": 15.6, "mean_absolute_difference_in_changes_between_members_as_percent_of_their_mean_size": 20.6}}}]}